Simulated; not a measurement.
{"material": "I4₁md NbAs(103) on Fddd Ag₂SeO₄(111)", "family": "metals on semiconductors and insulators", "design": {"substrate": "Ag2SeO4", "film": "NbAs", "fit": 1}, "method": "One abrupt interface between two stoichiometric slabs in vacuum, at 0 K, with the film strained to the substrate. Each crystal was relaxed beforehand in r²SCAN+rVV10 in VASP. The learned potential PET-MAD ranked its faces and endings, and with D3 chose the arrangement, and but for a ferromagnet set the film's thinning and inner displacements and each slab's far face, which DFT holds as they are. r²SCAN+rVV10 in our DFT code (PAW, 480 eV, dipole correction) relaxed up to 6 Å on each side of the interface, and the same atoms of each slab alone, for up to three pairs of endings. The values are those of the pair with the highest work of separation less what its two cuts cost in the potential. Band edges are those of the unstrained bulk crystals in HSE06, plus any spin–orbit shift from r²SCAN in VASP, lined up by the atoms' potentials in each slab's middle, and followed to the interface along any field there.", "check_against_measurements": {"summary": "The barriers were compared with published measurements on 249 pairs, whatever face was measured and with a pair's two barriers related by its measured gap, and were 0.45 eV off for electrons and 0.53 for holes (root mean square), with the largest misses on wide gaps. Their differences between two substrates under one metal beat predicting none, though for electrons only narrowly without the gaps of over 5 eV, but those between two metals on one substrate didn't: they were 0.44 eV off against 0.38, though 70% of those measured at 0.2 eV or more had the right sign. The works were compared with those of 62 pairs, mostly from liquid drops on ceramics or glass and then raised by 28% (the median by which the solid metals' calculated surface energies exceed their liquids' measured surface tensions), and were 0.76 J/m² too high on average, most of all on nitrides, SiC and diamond, and their differences were worse than predicting none (1.04 against 0.54 J/m²). The dipole is unchecked. Where two metals' barriers were calculated to differ by 0.65 eV or more, the measured difference was typically a third of that, so a ranking of metals is the calculation's, and may not hold in real contacts. The 25 electron barriers that were calculated at 0.6 eV or less, with 1.5 eV or more for holes, were 0.5 eV too low on average. About a fifth of the library was added after this comparison: most of its magnets, ordered alloys and semimetals, every crystal of over 24 atoms, and those with Pr, Nd or a noble gas. Eleven electron barriers with those metals, seven of them Cr's, were then 0.77 eV off, or 0.43 without Cr on BN, which was 2.2 eV too low. Three more were stopped unfinished.", "properties": {"electron barrier": {"bar": "missed, with an error in a change of substrate of 0.63 eV, against a bar of 0.40 and 1.31 for predicting no change", "least_change_taken_as_resolved": "0.65 eV"}, "hole barrier": {"bar": "missed, with an error in a change of substrate of 0.80 eV, against a bar of 0.40 and 1.71 for predicting no change", "least_change_taken_as_resolved": "0.8 eV"}}, "failed": {"a barrier's change between two metals on one substrate": "an error of 0.44 eV, against a bar of 0.40 and 0.38 for predicting no change", "work of separation": "an error in a change of 1.04 J/m², against a bar of 0.45 and 0.54 for predicting no change"}}, "known_limit": "Against measurements of liquid metals on crystals with a gap, this method's works of separation did worse than predicting no change. They are those of ideal, clean faces, and can be many times the measured ones, above all on diamond, SiC and nitrides. Our DFT code often warns that a k-mesh, which is shifted off Γ, lacks the crystal's symmetry. For 107 bulk crystals with that warning, the HSE06 gaps were within 0.1 eV of VASP's. Its effect on the slabs is untested.", "warnings": ["Nothing tests whether the two crystals would react, or whether this interface could be grown. Other faces, endings or oxygen contents can give very different values."], "caution": "Some of these results are doubtful; see the notes after them.", "substrate": {"formula": "Ag2SeO4", "space_group": "Fddd", "lattice_lengths_A": [5.957, 10.39, 12.924], "face": "(111)", "cells_in_the_ending": 1, "outer_planes_before_relaxing": "Ag, O₂ at 0.8 Å, AgO at 1.2 Å, SeO at 1.5 Å", "hse06_gap_eV": 2.03, "spin_orbit_coupling_included": true, "bare_ionisation_energy_eV": 6.74, "bare_electron_affinity_eV": 4.7}, "film": {"formula": "NbAs", "space_group": "I4_1md", "lattice_lengths_A": [3.454, 3.454, 11.718], "face": "(103)", "cells_in_the_ending": 1, "outer_planes_before_relaxing": "As, NbAs at 0.7 Å, Nb at 1.3 Å, As at 2.6 Å", "bare_work_function_eV": 4.88}, "fit": "3 cells of NbAs(103) on 2 of Ag₂SeO₄(111), with [31-1] along [01-1], in 83.4 Å² and 200 atoms; the film is strained by +4.8% and −1.9% in the plane and −0.3% along its normal", "values": {"electron_barrier_eV": 0.12, "hole_barrier_eV": 1.91, "work_of_separation_J_per_m2": 1.13, "shortest_distance_across_A": 2.19, "interface_dipole_eV": 0.05}, "standard_errors": {"electron_barrier_eV": 0.2, "hole_barrier_eV": 0.2}, "definitions": {"electron_barrier_eV": "The substrate's conduction edge less the Fermi level.", "hole_barrier_eV": "The Fermi level less the substrate's valence edge.", "work_of_separation_J_per_m2": "The energy to part the interface into two relaxed slabs, with the film still strained.", "shortest_distance_across_A": "The shortest distance between an atom of the substrate and one of the film.", "interface_dipole_eV": "How far joining raises the film's levels against the substrate's, from where a common vacuum level puts them.", "standard_errors": "Rough allowances for tied endings, a field in a slab or charge in r²SCAN's bands. They aren't statistical, and leave out the method's own error."}, "search": ["the learned potential PET-MAD, with D3's dispersion, relaxed 32 placings, and has a work of separation of 1.33 J/m² for this one", "Ag₂SeO₄ ends, before relaxing and in one cell of its face, in Ag, O₂ at 0.8 Å, AgO at 1.2 Å, SeO at 1.5 Å", "NbAs ends, before relaxing and in one cell of its face, in As, NbAs at 0.7 Å, Nb at 1.3 Å, As at 2.6 Å"], "other_endings": [], "bonding": "shortest distance across 2.19 Å (Nb–O, the film's atom first); contacts within 1.17 times their covalent radii and 0.7 Å of both atoms' shortest: Nb–O 3.6 per nm² at 2.19–2.27 Å, As–Ag 8.4 per nm² at 2.51–2.68 Å, Nb–Ag 3.6 per nm² at 3.15–3.22 Å", "structure": {"cell_A": [[-4.507, 6.96, 0.0], [-7.47, -6.96, 0.0], [0.0, 0.0, 50.4]], "symbols": "Ag O O O Ag O Se Se O Ag O O O Ag Ag O O O Ag O Se Se O Ag O O O Ag Ag O O O Ag O Se Se O Ag O O O Ag Ag O O O Ag O Se Se O Ag O O O Ag Ag O O O Ag O Se Se O Ag O O O Ag Ag O O O Ag O Se Se O Ag O O O Ag Ag O O O Ag O Se Se O Ag O O O Ag Ag O O O Ag O Se Se O Ag O O O Ag Ag O O O Ag O Se Se O Ag O O O Ag Ag O O O Ag O Se Se O Ag O O O Ag Nb Nb As As Nb Nb As As Nb Nb As As Nb Nb As As Nb Nb As As Nb Nb As As Nb Nb As As Nb Nb As As Nb Nb As As Nb Nb As As Nb Nb As As Nb Nb As As Nb Nb As As Nb Nb As As Nb Nb As As", "substrate_atoms": 140, "positions_from_the_learned_potential_A": [[-8.76, -2.78, 7.6], [-6.57, -2.06, 7.79], [-3.14, 3.0, 7.47], [-9.51, -0.65, 8.36], [-11.83, 0.07, 8.48], [-7.02, -4.54, 8.62], [-4.34, 3.56, 8.45], [-8.93, -0.23, 9.84], [-1.71, 0.87, 9.74], [-8.73, -3.86, 10.26], [-3.73, 3.94, 9.96], [-4.21, 0.39, 10.72], [-8.31, -1.56, 10.65], [-5.98, -0.99, 11.29], [-4.5, 2.45, 11.76], [-9.44, -3.79, 12.53], [-7.72, -5.93, 12.74], [-4.97, 4.39, 13.02], [-8.91, -1.55, 13.06], [-2.9, 0.79, 13.33], [-1.57, 1.8, 13.39], [-4.57, 4.8, 14.59], [-10.71, -1.16, 14.65], [-4.7, 1.19, 14.91], [-8.65, -4.76, 14.96], [-7.38, -1.39, 15.24], [-4.17, 3.42, 15.45], [-9.17, -2.77, 16.11], [-1.41, 0.49, 16.66], [-4.93, 1.25, 17.33], [-9.2, -0.89, 17.54], [-1.94, 2.48, 17.82], [-4.41, 3.49, 17.86], [-4.38, 5.83, 18.13], [-10.53, -0.12, 18.19], [-9.01, -4.08, 19.39], [-7.69, -3.08, 19.45], [-7.66, -0.73, 19.71], [-4.14, 0.28, 19.76], [-2.87, 3.65, 20.04], [-1.15, 1.51, 20.25], [-4.67, 2.27, 20.91], [-10.37, -1.43, 21.46], [-7.9, -0.67, 22.13], [-4.69, 4.15, 22.34], [-4.9, 0.56, 22.62], [-1.38, 1.57, 22.66], [-8.83, -3.05, 22.93], [-7.5, -2.04, 22.99], [-4.51, 0.96, 24.19], [-3.18, 1.97, 24.25], [-3.16, 4.31, 24.51], [-7.1, -1.64, 24.55], [-7.32, -5.23, 24.84], [-10.1, -0.41, 25.04], [-1.75, 0.54, 25.71], [-7.15, -3.33, 26.38], [-10.07, -2.52, 28.4], [-8.48, -4.68, 28.14], [-6.67, -1.16, 27.86], [-9.87, -0.37, 27.32], [-3.63, 2.13, 27.4], [-2.55, 2.77, 28.47], [-7.24, -0.66, 29.32], [-4.52, 6.57, 29.73], [-6.24, -4.98, 29.76], [-3.09, 2.4, 30.04], [-8.58, 0.28, 29.22], [-7.65, -2.02, 30.21], [-10.39, -1.9, 30.61], [-7.27, 4.18, 7.6], [-5.09, 4.9, 7.79], [-4.63, -3.96, 7.47], [-3.52, -0.65, 8.36], [-5.85, 0.07, 8.48], [-5.54, 2.42, 8.62], [-5.82, -3.4, 8.45], [-2.94, -0.23, 9.84], [-7.7, 0.87, 9.74], [-7.25, 3.1, 10.26], [-5.21, -3.02, 9.96], [-10.2, 0.39, 10.72], [-2.32, -1.56, 10.65], [-4.5, 5.97, 11.29], [-5.98, -4.51, 11.76], [-7.96, 3.17, 12.53], [-6.24, 1.03, 12.74], [-6.45, -2.57, 13.02], [-2.93, -1.55, 13.06], [-8.89, 0.79, 13.33], [-7.56, 1.8, 13.39], [-6.05, -2.16, 14.59], [-4.72, -1.16, 14.65], [-10.69, 1.19, 14.91], [-7.17, 2.2, 14.96], [-5.9, 5.57, 15.24], [-5.65, -3.54, 15.45], [-3.19, -2.77, 16.11], [-7.4, 0.49, 16.66], [-6.42, -5.71, 17.33], [-3.21, -0.89, 17.54], [-7.93, 2.48, 17.82], [-5.89, -3.47, 17.86], [-5.86, -1.13, 18.13], [-4.54, -0.12, 18.19], [-7.53, 2.88, 19.39], [-6.2, 3.88, 19.45], [-1.67, -0.73, 19.71], [-10.13, 0.28, 19.76], [-4.35, -3.31, 20.04], [-7.14, 1.51, 20.25], [-6.15, -4.69, 20.91], [-4.38, -1.43, 21.46], [-1.91, -0.67, 22.13], [-6.17, -2.81, 22.34], [-10.89, 0.56, 22.62], [-7.37, 1.57, 22.66], [-7.35, 3.91, 22.93], [-6.02, 4.92, 22.99], [-10.5, 0.96, 24.19], [-9.17, 1.97, 24.25], [-4.64, -2.65, 24.51], [-5.62, 5.32, 24.55], [-5.83, 1.73, 24.84], [-4.11, -0.41, 25.04], [-7.57, 0.28, 25.74], [-5.35, 3.59, 26.26], [-4.07, -2.57, 26.83], [-7.27, 2.04, 27.2], [-4.8, 6.28, 27.06], [-4.52, -0.15, 27.37], [-5.52, -4.8, 27.43], [-8.57, 2.96, 27.64], [-5.46, 5.95, 28.53], [-5.97, 0.14, 30.11], [-6.3, 3.16, 30.42], [-4.01, -3.71, 29.28], [-2.48, -0.36, 28.62], [-5.59, 4.29, 28.61], [-3.76, -1.58, 30.04], [-2.49, -0.37, 42.63], [-10.04, -2.31, 42.42], [-4.4, 6.32, 42.93], [-2.52, 2.13, 42.12], [-5.48, 5.03, 40.78], [-3.38, 0.57, 40.09], [-10.33, -2.17, 39.97], [-0.78, 0.33, 39.42], [-3.78, 3.31, 38.08], [-1.74, -1.12, 37.46], [-3.66, 0.76, 37.44], [-11.11, -1.34, 36.84], [-2.13, 1.62, 35.5], [-4.58, 4.14, 34.86], [-1.98, -0.94, 34.89], [-4.46, 1.6, 34.2], [-0.44, -0.07, 32.93], [-2.89, 2.47, 32.2], [-4.85, 4.32, 32.28], [-2.86, -0.06, 31.89], [-4.98, -2.69, 42.63], [-5.06, 2.33, 42.42], [-6.89, 4.0, 42.93], [-5.01, -0.19, 42.12], [-7.97, 2.71, 40.78], [-5.87, -1.75, 40.09], [-5.35, 2.47, 39.97], [-3.27, -1.99, 39.42], [-6.27, 0.99, 38.08], [-4.23, -3.44, 37.46], [-6.15, -1.56, 37.44], [-6.13, 3.3, 36.84], [-4.6, -0.69, 35.51], [-7.07, 1.85, 34.87], [-4.49, -3.26, 34.91], [-6.94, -0.7, 34.29], [-2.94, -2.41, 32.99], [-5.46, 0.11, 32.3], [-7.45, 1.93, 32.29], [-5.31, -2.41, 31.92], [-7.47, -5.01, 42.63], [-7.55, 0.01, 42.42], [-9.38, 1.68, 42.93], [-7.5, -2.51, 42.12], [-10.46, 0.39, 40.78], [-8.36, -4.07, 40.09], [-7.84, 0.15, 39.97], [-5.76, -4.31, 39.42], [-8.76, -1.33, 38.08], [-6.72, -5.76, 37.46], [-8.64, -3.88, 37.44], [-8.62, 0.98, 36.84], [-7.1, -3.03, 35.5], [-9.57, -0.5, 34.88], [-7.0, -5.6, 34.89], [-9.46, -3.06, 34.24], [-5.48, -4.72, 32.96], [-7.88, -2.17, 32.37], [-9.72, -0.23, 32.32], [-7.79, -4.71, 31.72]], "relaxed_positions_A": [[-8.76, -2.78, 7.6], [-6.57, -2.06, 7.79], [-3.14, 3.0, 7.47], [-9.51, -0.65, 8.36], [-11.83, 0.07, 8.48], [-7.02, -4.54, 8.62], [-4.34, 3.56, 8.45], [-8.93, -0.23, 9.84], [-1.71, 0.87, 9.74], [-8.73, -3.86, 10.26], [-3.73, 3.94, 9.96], [-4.21, 0.39, 10.72], [-8.31, -1.56, 10.65], [-5.98, -0.99, 11.29], [-4.5, 2.45, 11.76], [-9.44, -3.79, 12.53], [-7.72, -5.93, 12.74], [-4.97, 4.39, 13.02], [-8.91, -1.55, 13.06], [-2.9, 0.79, 13.33], [-1.57, 1.8, 13.39], [-4.57, 4.8, 14.59], [-10.71, -1.16, 14.65], [-4.7, 1.19, 14.91], [-8.65, -4.76, 14.96], [-7.38, -1.39, 15.24], [-4.17, 3.42, 15.45], [-9.17, -2.77, 16.11], [-1.41, 0.49, 16.66], [-4.93, 1.25, 17.33], [-9.2, -0.89, 17.54], [-1.94, 2.48, 17.82], [-4.41, 3.49, 17.86], [-4.38, 5.83, 18.13], [-10.53, -0.12, 18.19], [-9.01, -4.08, 19.39], [-7.69, -3.08, 19.45], [-7.66, -0.73, 19.71], [-4.14, 0.28, 19.76], [-2.87, 3.65, 20.04], [-1.15, 1.51, 20.25], [-4.67, 2.27, 20.91], [-10.37, -1.43, 21.46], [-7.9, -0.67, 22.13], [-4.69, 4.15, 22.34], [-4.9, 0.56, 22.62], [-1.38, 1.57, 22.66], [-8.83, -3.05, 22.93], [-7.5, -2.04, 22.99], [-4.51, 0.96, 24.19], [-3.18, 1.97, 24.25], [-3.16, 4.31, 24.51], [-7.1, -1.64, 24.55], [-7.32, -5.23, 24.84], [-10.1, -0.41, 25.04], [-1.76, 0.55, 25.75], [-7.24, -3.32, 26.44], [-10.08, -2.55, 28.31], [-8.52, -4.71, 28.03], [-6.7, -1.17, 27.8], [-9.93, -0.3, 27.37], [-3.69, 2.11, 27.36], [-2.57, 2.76, 28.4], [-7.24, -0.69, 29.29], [-4.52, 6.59, 29.7], [-6.14, -4.96, 29.85], [-3.09, 2.37, 29.97], [-8.58, 0.24, 29.19], [-7.62, -2.07, 30.18], [-10.39, -1.91, 30.55], [-7.27, 4.18, 7.6], [-5.09, 4.9, 7.79], [-4.63, -3.96, 7.47], [-3.52, -0.65, 8.36], [-5.85, 0.07, 8.48], [-5.54, 2.42, 8.62], [-5.82, -3.4, 8.45], [-2.94, -0.23, 9.84], [-7.7, 0.87, 9.74], [-7.25, 3.1, 10.26], [-5.21, -3.02, 9.96], [-10.2, 0.39, 10.72], [-2.32, -1.56, 10.65], [-4.5, 5.97, 11.29], [-5.98, -4.51, 11.76], [-7.96, 3.17, 12.53], [-6.24, 1.03, 12.74], [-6.45, -2.57, 13.02], [-2.93, -1.55, 13.06], [-8.89, 0.79, 13.33], [-7.56, 1.8, 13.39], [-6.05, -2.16, 14.59], [-4.72, -1.16, 14.65], [-10.69, 1.19, 14.91], [-7.17, 2.2, 14.96], [-5.9, 5.57, 15.24], [-5.65, -3.54, 15.45], [-3.19, -2.77, 16.11], [-7.4, 0.49, 16.66], [-6.42, -5.71, 17.33], [-3.21, -0.89, 17.54], [-7.93, 2.48, 17.82], [-5.89, -3.47, 17.86], [-5.86, -1.13, 18.13], [-4.54, -0.12, 18.19], [-7.53, 2.88, 19.39], [-6.2, 3.88, 19.45], [-1.67, -0.73, 19.71], [-10.13, 0.28, 19.76], [-4.35, -3.31, 20.04], [-7.14, 1.51, 20.25], [-6.15, -4.69, 20.91], [-4.38, -1.43, 21.46], [-1.91, -0.67, 22.13], [-6.17, -2.81, 22.34], [-10.89, 0.56, 22.62], [-7.37, 1.57, 22.66], [-7.35, 3.91, 22.93], [-6.02, 4.92, 22.99], [-10.5, 0.96, 24.19], [-9.17, 1.97, 24.25], [-4.64, -2.65, 24.51], [-5.62, 5.32, 24.55], [-5.83, 1.73, 24.84], [-4.11, -0.41, 25.04], [-7.58, 0.27, 25.76], [-5.38, 3.6, 26.29], [-4.04, -2.55, 26.82], [-7.27, 2.06, 27.17], [-4.79, 6.24, 27.03], [-4.57, -0.15, 27.41], [-5.51, -4.78, 27.32], [-8.58, 2.96, 27.61], [-5.47, 5.96, 28.5], [-5.96, 0.11, 30.06], [-6.16, 3.02, 30.4], [-4.08, -3.75, 29.25], [-2.48, -0.33, 28.55], [-5.63, 4.31, 28.62], [-3.7, -1.64, 30.03], [-2.49, -0.37, 42.63], [-10.05, -2.31, 42.41], [-4.4, 6.33, 42.92], [-2.52, 2.13, 42.11], [-5.48, 5.03, 40.77], [-3.38, 0.57, 40.08], [-10.33, -2.16, 39.96], [-0.78, 0.34, 39.42], [-3.78, 3.32, 38.07], [-1.75, -1.12, 37.46], [-3.66, 0.77, 37.44], [-11.11, -1.34, 36.83], [-2.12, 1.6, 35.48], [-4.58, 4.14, 34.87], [-1.99, -0.94, 34.87], [-4.46, 1.6, 34.19], [-0.45, -0.09, 32.91], [-2.91, 2.48, 32.15], [-4.83, 4.34, 32.29], [-2.92, -0.05, 31.89], [-4.98, -2.69, 42.63], [-5.07, 2.33, 42.41], [-6.89, 4.01, 42.92], [-5.01, -0.18, 42.11], [-7.97, 2.71, 40.77], [-5.87, -1.75, 40.08], [-5.35, 2.48, 39.96], [-3.27, -1.98, 39.42], [-6.27, 1.0, 38.07], [-4.24, -3.44, 37.46], [-6.15, -1.55, 37.44], [-6.13, 3.3, 36.83], [-4.6, -0.69, 35.49], [-7.07, 1.85, 34.86], [-4.49, -3.25, 34.89], [-6.96, -0.71, 34.3], [-2.91, -2.43, 32.96], [-5.53, 0.14, 32.29], [-7.48, 1.93, 32.27], [-5.32, -2.39, 31.94], [-7.47, -5.01, 42.63], [-7.56, 0.01, 42.41], [-9.38, 1.69, 42.92], [-7.5, -2.5, 42.11], [-10.46, 0.39, 40.77], [-8.36, -4.07, 40.08], [-7.84, 0.16, 39.96], [-5.76, -4.3, 39.42], [-8.76, -1.32, 38.07], [-6.73, -5.76, 37.46], [-8.64, -3.87, 37.44], [-8.62, 0.98, 36.83], [-7.1, -3.04, 35.49], [-9.57, -0.51, 34.88], [-7.0, -5.6, 34.88], [-9.45, -3.08, 34.22], [-5.49, -4.73, 32.94], [-7.9, -2.14, 32.36], [-9.77, -0.24, 32.32], [-7.82, -4.68, 31.74]], "largest_force_eV_per_A": 0.05}, "notes_on_the_results": {"warnings": ["The Fermi level has reached r²SCAN's own conduction band, whose carriers hold it back, so the barriers are less sure. The edges are read just behind the relaxed atoms.", "The interface has rearranged, moving an atom of O in Ag₂SeO₄ by 1.8 Å. The work includes that, and another search could end elsewhere."]}, "run_times": ["structure search with the learned potential PET-MAD and D3 (200 atoms): 732 s on 16 vCPUs (AMD EPYC).", "r²SCAN+rVV10 potentials and edges of a bulk crystal in our DFT code (14 atoms): 7 s on 16 vCPUs (AMD EPYC).", "HSE06 band edges of a bulk crystal in our DFT code (14 atoms): 20 s on 16 vCPUs (AMD EPYC).", "r²SCAN+rVV10 relaxation of a slab in our DFT code, 3 runs (60 to 200 atoms): 60 to 353 s each on 16 vCPUs (AMD EPYC, Intel Xeon).", "r²SCAN+rVV10 single point of a slab in our DFT code (200 atoms): 252 s on 60 vCPUs (AMD EPYC).", "r²SCAN+rVV10 single point of a slab in our DFT code, 2 runs (60 to 140 atoms): 29 to 171 s each on 16 vCPUs (AMD EPYC)."]}